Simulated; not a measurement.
{"step": "CH3CH2CH2CH2* → CH3CH2CH2CH* + H*", "face": "TiN(100)", "method": "r²SCAN+rVV10 single points in two plane-wave PAW programs, our DFT code and VASP 6.6.1 (at 600 eV, mostly on its GW or hard potentials, with real-space projectors and from a rough start in RPBE), on a saddle and the minima on its two sides, as rev-vdW-DF2 made them from a learned potential's path. They share the slab of 96 atoms, the k-mesh and the smearing. Both values are without spin, so that they can be compared. rev-vdW-DF2 found no moment at the saddle, though r²SCAN may have a lower, magnetic state. The minima needn't be the lowest states of the reactants and products, and a star marks what is adsorbed. This tests the programs, and says nothing of the functional's own error.", "bonded": {"before": "C to 1 N and 1 Ti", "top": "C to 1 N and 2 Ti; H to 1 Ti (×2)", "after": "C to 1 N and 2 Ti; H to 1 Ti (×2)"}, "top_above_the_minimum_before_it_eV": {"our DFT code": 1.004, "VASP": 1.0, "difference": "0.004 eV, 0.4% of their mean size"}, "top_above_the_minimum_after_it_eV": {"our DFT code": 0.332, "VASP": 0.334, "difference": "0.002 eV, 0.6% of their mean size"}, "run_times": ["r²SCAN+rVV10 single point on a slab in our DFT code, with a search for lower electronic states, 3 runs (109 atoms): 140 to 153 s each on 16 vCPUs (AMD EPYC)."]}